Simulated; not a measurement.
{"formula": "Ta4WS8", "space_group": "P6_3/mmc", "property": "magnetic ground state among collinear orders", "method": {"name": "r²SCAN", "program": "dft", "known_error": "On metals with no moment on V to Ni or in an f shell in our tests, it told rightly whether a magnet has a net moment or is an antiferromagnet in 4 of 7, gave moments to 7 of 18 that have no magnetic order, and made weak magnets' moments several times too large. Its competing phases and elements may have used any of our builds. Put on one zero, their energies agreed within 0.13 meV per atom in nine of ten, but about one magnetic run in fifty ended in another state."}, "notes": ["The moments are spins alone, and a site's is that within a sphere whose radius is about 0.4 of its atom's shortest bond.", "A label such as Ta2 counts that element's sites, in the structure's order.", "The values with spin–orbit coupling rest on a further run, with no atom moved and the spins started along c. All the others leave it out.", "The magnetic orders were compared without spin–orbit coupling, which is strong on W, and can change which is lowest.", "r²SCAN can give a metal moments that are too large, or that the real one lacks, and can choose the wrong order."], "caution": "Some of these results are doubtful; see the notes after them.", "values": {"magnetic_order": "antiferromagnetic", "kind_of_order_is_decided_in_this_method": true, "net_moment_μB_per_formula_unit": 0.0, "site_moments_μB": {"W": [1.12, -1.12], "Ta2": [0.03, -0.03, 0.0]}, "with_spin_orbit": {"sizes_of_spin_moments_μB": {"W": 1.11}}, "without_it_on_the_same_k_points": {"sizes_of_spin_moments_μB": {"W": 1.13}}, "list_of_orders": [{"order": "the ground state's order (spins opposed in none of the W–W pairs at 6.15 Å and 2/3 at 6.64 Å)", "energy_meV_per_magnetic_atom": -12.4}, {"order": "spins opposed in half of the W–W pairs at 6.15 Å and 2/3 at 6.64 Å", "energy_meV_per_magnetic_atom": -4.2}, {"order": "parallel spins", "energy_meV_per_magnetic_atom": 0}, {"order": "spins opposed in all of the W–W pairs at 6.15 Å and 2/3 at 6.64 Å", "energy_meV_per_magnetic_atom": 2.3}]}, "structure": {"cell": {"a": 6.642, "c": 12.292}, "sites": [["W", "2a", 0, 0, 0], ["Ta", "2b", 0, 0, 0.25], ["Ta", "6h", 0.4936, 0.9872, 0.25], ["S", "4f", "1/3", "2/3", 0.1196], ["S", "12k", 0.1673, 0.3346, 0.6227]], "relaxed_in": "r²SCAN", "starting_structure": "a guess, made by putting other elements into a known structure and scaling its cell"}, "ground_state": {"method": "r²SCAN", "program": "dft", "energy_above_hull_meV_per_atom": 27}, "notes_on_the_results": {"notes": ["By their coarse meshes of k-points, the list's energies can be several meV off.", "Spins are parallel out to 6.15 Å, and opposed in 2/3 of the W–W pairs at 6.64 Å and in 2/3 at 9.05 Å. The spins form alternating (100) layers, 5.8 Å apart. With its spins parallel, the net moment is 2.06 μB per formula unit, which counts the spin outside the spheres too.", "This is the lowest state found from seven collinear starts. The list's distances and energies, per W, are from rougher runs with fewer k-points, on the structure relaxed from parallel spins. With the full k-points, and relaxed only where that promised a gain, this state lies 10.4 meV per W below parallel spins. Relaxing this order promised next to no gain, so its structure is the one to which the parallel start relaxed. The list leaves out further states, from +4.6 up.", "By our own fit to the orders' energies, the couplings compete. So a non-collinear order, which this search leaves out, is likely to be lower.", "The ground state's bands, in r²SCAN, touch or overlap only slightly, and that functional can close a real gap.", "Spin–orbit coupling takes the ground state's density of states at the Fermi level from 0.07 to 0.10 per eV per atom."]}}